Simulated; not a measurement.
{"series": "Diffusion of Pt along the Σ5 (210)[001] symmetric tilt boundary of metals", "what_changes": "the host", "about": "These values are gathered from the members' own records, and the series may have further members that aren't given here. A pair of members is compared in the methods that have both. The methods disagree on it if two put it in opposite orders, each by more than any stated margin, and it's otherwise too close to tell if one is within that margin. Signs are counted likewise. A percentage is null where the mean size is within the margin. Agreement between methods doesn't show that they're right.", "quantities": [{"quantity": "activation energy in the easiest direction, in eV", "methods_and_checks": ["r²SCAN forms and saddles in the DFT code, from a learned potential's search, with the other methods as single points on those structures, scaled to their own lattices. They're at 0 K, with one defect in a small periodic cell. Each activation energy counts from the lowest state in its own cell, so a boundary that binds the mover can have a higher one than the crystal and still carry more. H, B, C, N and O were made to travel only as interstitials. This sort missed its lab check, of activation energies in metals. Differences between guests in one metal were off by 0.41 eV, or 148% of their measured size. Differences between metals' self-diffusion were off by 0.50 eV, or 54% of their measured size. Most guests' measurements are of the triple product, which includes segregation, and were compared with the route's top over the guest in the perfect crystal. The median of three of our higher-energy boundaries stood for a polycrystal. Each was taken in its easiest direction, though a real polycrystal needs the harder ones too."], "members": [{"member": "Cu (fcc)", "r²SCAN": 1.27, "PBEsol": 1.27, "RPBE": 0.98}, {"member": "Mo (bcc)", "note": "For Pt in place of Mo, with one Mo vacancy, at the boundary: in this narrow cell it can travel through its periodic image, by a closed row of displaced atoms or by leaving a part of itself behind, which is no lone defect's route. Such forms, and the hops whose proposed paths do so, were set aside. For Pt as an interstitial, or on a site beside an interstitial Mo atom, at the boundary: in this narrow cell it can travel through its periodic image, by a closed row of displaced atoms or by leaving a part of itself behind, which is no lone defect's route. Such forms, and the hops whose proposed paths do so, were set aside. ", "r²SCAN": 2.04, "PBEsol": 2.11, "RPBE": 1.9}, {"member": "Rh (fcc)", "r²SCAN": 2.38, "PBEsol": 2.56, "RPBE": 2.14}, {"member": "Ir (fcc)", "r²SCAN": 3.06, "PBEsol": 3.19, "RPBE": 2.82}], "agreement": {"margin": 0.05, "all methods": {"on_each_member's_sign": {"agree": 4, "disagree": 0}, "on_each_pair's_order": {"agree": 6, "disagree": 0}}, "PBEsol against r²SCAN": {"on_each_member's_sign": {"agree": 4, "disagree": 0}, "on_each_pair's_order": {"agree": 6, "disagree": 0}, "mean_difference": 0.095, "mean_absolute_difference_as_percent_of_the_mean_size": 4.3, "mean_absolute_difference_in_changes_between_members_as_percent_of_their_mean_size": 10.5}, "RPBE against r²SCAN": {"on_each_member's_sign": {"agree": 4, "disagree": 0}, "on_each_pair's_order": {"agree": 6, "disagree": 0}, "mean_difference": -0.228, "mean_absolute_difference_as_percent_of_the_mean_size": 10.4, "mean_absolute_difference_in_changes_between_members_as_percent_of_their_mean_size": 7.9}}}, {"quantity": "segregation energy of the lowest state, in eV (negative where it's bound)", "methods_and_checks": ["r²SCAN forms and saddles in the DFT code, from a learned potential's search, with the other methods as single points on those structures, scaled to their own lattices. They're at 0 K, with one defect in a small periodic cell. Each activation energy counts from the lowest state in its own cell, so a boundary that binds the mover can have a higher one than the crystal and still carry more. H, B, C, N and O were made to travel only as interstitials. This sort missed its lab check, of activation energies in metals. Differences between guests in one metal were off by 0.41 eV, or 148% of their measured size. Differences between metals' self-diffusion were off by 0.50 eV, or 54% of their measured size. Most guests' measurements are of the triple product, which includes segregation, and were compared with the route's top over the guest in the perfect crystal. The median of three of our higher-energy boundaries stood for a polycrystal. Each was taken in its easiest direction, though a real polycrystal needs the harder ones too."], "members": [{"member": "Cu (fcc)", "r²SCAN": -0.35, "PBEsol": -0.33, "RPBE": -0.21}, {"member": "Mo (bcc)", "note": "For Pt in place of Mo, with one Mo vacancy, at the boundary: in this narrow cell it can travel through its periodic image, by a closed row of displaced atoms or by leaving a part of itself behind, which is no lone defect's route. Such forms, and the hops whose proposed paths do so, were set aside. For Pt as an interstitial, or on a site beside an interstitial Mo atom, at the boundary: in this narrow cell it can travel through its periodic image, by a closed row of displaced atoms or by leaving a part of itself behind, which is no lone defect's route. Such forms, and the hops whose proposed paths do so, were set aside. ", "r²SCAN": -1.18, "PBEsol": -1.12, "RPBE": -1.11}, {"member": "Rh (fcc)", "r²SCAN": -0.29, "PBEsol": -0.28, "RPBE": -0.25}, {"member": "Ir (fcc)", "r²SCAN": -0.5, "PBEsol": -0.47, "RPBE": -0.48}], "agreement": {"margin": 0.05, "all methods": {"on_each_member's_sign": {"agree": 4, "disagree": 0}, "on_each_pair's_order": {"agree": 5, "disagree": 0, "too_close_to_tell": 1}}, "PBEsol against r²SCAN": {"on_each_member's_sign": {"agree": 4, "disagree": 0}, "on_each_pair's_order": {"agree": 5, "disagree": 0, "too_close_to_tell": 1}, "mean_difference": 0.03, "mean_absolute_difference_as_percent_of_the_mean_size": 5.2, "mean_absolute_difference_in_changes_between_members_as_percent_of_their_mean_size": 5.7}, "RPBE against r²SCAN": {"on_each_member's_sign": {"agree": 4, "disagree": 0}, "on_each_pair's_order": {"agree": 5, "disagree": 0, "too_close_to_tell": 1}, "mean_difference": 0.0675, "mean_absolute_difference_as_percent_of_the_mean_size": 11.6, "mean_absolute_difference_in_changes_between_members_as_percent_of_their_mean_size": 13.8}}}, {"quantity": "activation energy in the easiest direction less the perfect crystal's, in eV", "methods_and_checks": ["r²SCAN forms and saddles in the DFT code, from a learned potential's search, with the other methods as single points on those structures, scaled to their own lattices. They're at 0 K, with one defect in a small periodic cell. Each activation energy counts from the lowest state in its own cell, so a boundary that binds the mover can have a higher one than the crystal and still carry more. H, B, C, N and O were made to travel only as interstitials. This sort missed its lab check, of activation energies in metals. Differences between guests in one metal were off by 0.41 eV, or 148% of their measured size. Differences between metals' self-diffusion were off by 0.50 eV, or 54% of their measured size. Most guests' measurements are of the triple product, which includes segregation, and were compared with the route's top over the guest in the perfect crystal. The median of three of our higher-energy boundaries stood for a polycrystal. Each was taken in its easiest direction, though a real polycrystal needs the harder ones too."], "members": [{"member": "Cu (fcc)", "r²SCAN": -1.04, "PBEsol": -1.15, "RPBE": -1.07}, {"member": "Mo (bcc)", "note": "For Pt in place of Mo, with one Mo vacancy, at the boundary: in this narrow cell it can travel through its periodic image, by a closed row of displaced atoms or by leaving a part of itself behind, which is no lone defect's route. Such forms, and the hops whose proposed paths do so, were set aside. For Pt as an interstitial, or on a site beside an interstitial Mo atom, at the boundary: in this narrow cell it can travel through its periodic image, by a closed row of displaced atoms or by leaving a part of itself behind, which is no lone defect's route. Such forms, and the hops whose proposed paths do so, were set aside. ", "r²SCAN": -1.81, "PBEsol": -1.56, "RPBE": -1.53}, {"member": "Rh (fcc)", "r²SCAN": -1.22, "PBEsol": -1.42, "RPBE": -1.21}, {"member": "Ir (fcc)", "r²SCAN": -1.09, "PBEsol": -1.34, "RPBE": -1.08}], "agreement": {"margin": 0.05, "all methods": {"on_each_member's_sign": {"agree": 4, "disagree": 0}, "on_each_pair's_order": {"agree": 5, "disagree": 0, "too_close_to_tell": 1}}, "PBEsol against r²SCAN": {"on_each_member's_sign": {"agree": 4, "disagree": 0}, "on_each_pair's_order": {"agree": 5, "disagree": 0, "too_close_to_tell": 1}, "mean_difference": -0.0775, "mean_absolute_difference_as_percent_of_the_mean_size": 15.7, "mean_absolute_difference_in_changes_between_members_as_percent_of_their_mean_size": 65.2}, "RPBE against r²SCAN": {"on_each_member's_sign": {"agree": 4, "disagree": 0}, "on_each_pair's_order": {"agree": 5, "disagree": 0, "too_close_to_tell": 1}, "mean_difference": 0.0675, "mean_absolute_difference_as_percent_of_the_mean_size": 6.4, "mean_absolute_difference_in_changes_between_members_as_percent_of_their_mean_size": 38.1}}}, {"quantity": "activation energy of that mover's dilute flux in the easiest direction less the perfect crystal's, in eV (with the segregation energy counted)", "methods_and_checks": ["r²SCAN forms and saddles in the DFT code, from a learned potential's search, with the other methods as single points on those structures, scaled to their own lattices. They're at 0 K, with one defect in a small periodic cell. Each activation energy counts from the lowest state in its own cell, so a boundary that binds the mover can have a higher one than the crystal and still carry more. H, B, C, N and O were made to travel only as interstitials. This sort missed its lab check, of activation energies in metals. Differences between guests in one metal were off by 0.41 eV, or 148% of their measured size. Differences between metals' self-diffusion were off by 0.50 eV, or 54% of their measured size. Most guests' measurements are of the triple product, which includes segregation, and were compared with the route's top over the guest in the perfect crystal. The median of three of our higher-energy boundaries stood for a polycrystal. Each was taken in its easiest direction, though a real polycrystal needs the harder ones too."], "members": [{"member": "Cu (fcc)", "r²SCAN": -1.39, "PBEsol": -1.48, "RPBE": -1.28}, {"member": "Mo (bcc)", "note": "For Pt in place of Mo, with one Mo vacancy, at the boundary: in this narrow cell it can travel through its periodic image, by a closed row of displaced atoms or by leaving a part of itself behind, which is no lone defect's route. Such forms, and the hops whose proposed paths do so, were set aside. For Pt as an interstitial, or on a site beside an interstitial Mo atom, at the boundary: in this narrow cell it can travel through its periodic image, by a closed row of displaced atoms or by leaving a part of itself behind, which is no lone defect's route. Such forms, and the hops whose proposed paths do so, were set aside. ", "r²SCAN": -3.0, "PBEsol": -2.68, "RPBE": -2.63}, {"member": "Rh (fcc)", "r²SCAN": -1.51, "PBEsol": -1.71, "RPBE": -1.46}, {"member": "Ir (fcc)", "r²SCAN": -1.59, "PBEsol": -1.82, "RPBE": -1.56}], "agreement": {"margin": 0.05, "all methods": {"on_each_member's_sign": {"agree": 4, "disagree": 0}, "on_each_pair's_order": {"agree": 6, "disagree": 0}}, "PBEsol against r²SCAN": {"on_each_member's_sign": {"agree": 4, "disagree": 0}, "on_each_pair's_order": {"agree": 6, "disagree": 0}, "mean_difference": -0.05, "mean_absolute_difference_as_percent_of_the_mean_size": 11.2, "mean_absolute_difference_in_changes_between_members_as_percent_of_their_mean_size": 35.8}, "RPBE against r²SCAN": {"on_each_member's_sign": {"agree": 4, "disagree": 0}, "on_each_pair's_order": {"agree": 6, "disagree": 0}, "mean_difference": 0.14, "mean_absolute_difference_as_percent_of_the_mean_size": 7.5, "mean_absolute_difference_in_changes_between_members_as_percent_of_their_mean_size": 22.0}}}]}